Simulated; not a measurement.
{"formula": "Gd6IrO12", "space_group": "R-3", "property": "pair of antisites", "of": {"defect": "Gd and Ir on each other's sites", "charge": 0}, "method": {"name": "r²SCAN supercell, relaxed in a fixed cell", "program": "dft", "known_error": "It wasn't checked against measurement; in our tests larger cells changed it by up to 0.52 eV, and may change it by more where the two atoms aren't neighbours or leave their sites."}, "notes": ["Two nearby atoms of unlike elements, from among Gd and Ir, were exchanged in an antiferromagnetic supercell of 76 atoms that repeats every 9.9 Å, and all atoms were relaxed in the fixed cell.", "Only the neutral defect was calculated, though in a crystal with a gap a charged one may cost less.", "The values leave out spin–orbit coupling.", "The remaining notes are on the crystal's structure and ground state.", "With spin–orbit coupling a gap in r²SCAN is usually too narrow, so it needn't be nearer the real one than the gap without.", "The magnetic orders were compared without spin–orbit coupling, which is strong on Ir, and can change which is lowest.", "r²SCAN can choose the wrong magnetic order, or give one to a crystal that really has none."], "caution": "The crystal's structure or ground state is in some doubt; see the notes after the results.", "structure": {"cell": {"a": 9.893, "c": 9.455}, "sites": [["Gd", "18f", 0.0447, 0.2558, 0.6452], ["Ir", "3a", 0, 0, 0], ["O", "18f", 0.0345, 0.2247, 0.4019], ["O", "18f", 0.0418, 0.1839, 0.8904]], "relaxed_in": "r²SCAN", "starting_structure": "a guess, made by putting other elements into another crystal's structure, and relaxing or resizing it with learned potentials"}, "values": {"energy_to_exchange_two_nearby_atoms_eV": 2.38}, "ground_state": {"method": "r²SCAN", "program": "dft", "energy_above_hull_meV_per_atom": 0, "magnetic_order": "antiferromagnetic"}, "notes_on_the_results": {"notes": ["The cheapest pair is Gd–Ir (4.09 Å), whose exchange takes 2.38 eV.", "The mean distance to the atoms that were nearest to each site goes from 2.33 to 1.96 Å with Ir on Gd's site (6 O, which end at 1.91 to 2.09 Å) and from 1.95 to 2.31 Å with Gd on Ir's site (6 O, which end at 2.22 to 2.60 Å). The distances that shorten by 0.4 Å or more, to under 3.6 Å, are 1 Ir–O from 2.42 to 1.92 Å, 1 O–O from 3.29 to 2.67 Å, 1 O–O from 3.12 to 2.70 Å, 1 O–O from 3.42 to 2.82 Å, 1 O–O from 3.59 to 2.98 Å, 1 O–O from 3.76 to 3.00 Å and 2 more, which may include new bonds. One O atom moves by 0.7 Å.", "The exchanged atoms' moments: Ir −1.1 μB, against −1.2 on its own site; Gd +6.8 μB, against +6.8 on its own site. Each is counted in a sphere whose size follows the atom's shortest bond, so part of a change can come from that. The crystal's gap in r²SCAN is 1.02 eV, and the swap leaves no level deep in it, and no free electrons or holes. Its empty levels lie down to about 0.2 eV under the conduction band.", "A learned potential (PET-OMat) gave DFT its first guesses. It also pushed the atoms around this pair to look for other minima, and the lowest that it reached in that way led DFT to a higher form. Also relaxed: Gd–Ir (4.09 Å) from a pushed guess, 0.10 eV higher; Gd–Ir (3.62 Å), 0.61 eV higher.", "The remaining notes are on the crystal's structure and ground state.", "The ground state's band edges weren't searched for again with spin–orbit coupling, so its gap with that may be too wide.", "Without a U, the gap in r²SCAN of a compound with moments on an open d shell can be several times too narrow."]}, "run_times": {"this_property": ["The learned potential PET-OMat, relaxations of a supercell with an antisite pair (76 atoms, 2 defect positions): 62 s on 16 vCPUs (AMD EPYC).", "r²SCAN relaxation in a fixed cell, 5 runs (76 atoms, 2×2×2 k-mesh, spin-polarised): from 66 s (2 steps) to 2.8 min (10 steps) on 16 vCPUs (AMD EPYC), summing to 10 min.", "r²SCAN single point, 11 runs (spin-polarised): from 10 s (38 atoms, 16 k-points) to 1.8 min (76 atoms, 16 k-points) on 16 vCPUs (AMD EPYC), summing to 11 min.", "Together these used 5.8 vCPU-hours.", "Its runs, timed or not, include those on the perfect crystal."]}}